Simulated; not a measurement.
{"formula": "Ta2PdS5", "space_group": "C2/m", "property": "orbital make-up of the electronic states", "method": {"name": "r²SCAN, with Löwdin's projections of the states", "program": "our DFT code", "known_error": "In our tests on 61 crystals, our DFT code and VASP agreed within 0.05 eV on a centre and 1 point on a share nine times in ten, but another choice of orbitals often changes a share by 10 to 60% of itself, and typically moves a centre by 0.1 eV, or by 0.3 for an early metal's d and 0.7 for a metal's p."}, "notes": ["Our DFT code projects the states on free atoms' orbitals, made orthogonal by Löwdin's method, and our own script averages over energy, so counts and shares are approximate.", "A shell's centre is the mean energy of the middle 80% of its filled states, over all its element's atoms, and its marks are the means around their 10% and 90% points. Its count includes its share of the bonds, so a formally empty shell has one too.", "Energies are from the Fermi level, and states are counted down to −12 eV, or −17 for Ta 5d and S 3p. A shell may have gaps between its marks, so its centre is a mean and needn't be a level. Weight in a distant band can pull a mark far out, and the centre too.", "Densities of states are of both spins, and are converged to about 5%, except beside narrow peaks and in dips. Those at the Fermi level are averaged over about 0.1 eV, so beside a steep edge they take in its tail.", "The rest of the states lies in shells that aren't named, such as most elements' outer s, or in no orbital, as between the atoms. Most metals' empty p shells aren't projected on, so their neighbours' counts and shares take in part of that weight.", "These states are calculated without spin–orbit coupling, which would split Ta 5d."], "caution": "The crystal's structure or ground state is in some doubt; see the notes after the results.", "structure": {"cell": {"a": 12.497, "b": 3.298, "c": 15.737, "beta": 108.23}, "sites": [["Pd", "2a", 0, 0, 0], ["Pd", "2c", 0, 0, 0.5], ["Ta", "4i", 0.1443, 0, 0.3759], ["Ta", "4i", 0.4312, 0, 0.817], ["S", "4i", 0.0799, 0, 0.8839], ["S", "4i", 0.1686, 0, 0.1189], ["S", "4i", 0.2567, 0, 0.6893], ["S", "4i", 0.3526, 0, 0.4975], ["S", "4i", 0.4929, 0, 0.3094]], "relaxed_in": "r²SCAN", "starting_structure": "a guess, made by putting other elements into another crystal's structure, and relaxing or resizing it with learned potentials"}, "values": {"filled_shells": {"Pd 4d": {"electrons_per_atom": 8.9, "centre_eV": -3.09, "lower_mark_eV": -5.4, "upper_mark_eV": -1.5}, "Ta 5d": {"electrons_per_atom": 3.8, "centre_eV": null, "lower_mark_eV": null, "upper_mark_eV": -0.6}, "S 3p": {"electrons_per_atom": 4.4, "centre_eV": -3.7, "lower_mark_eV": -6.1, "upper_mark_eV": -1.5}}, "states_at_the_fermi_level_per_eV_per_atom": 0.31, "mean_states_per_eV_per_atom_in_ranges_from_the_fermi_level": {"−1.5 to 0 eV": 0.36, "−0.3 to 0 eV": 0.28, "0 to 0.3 eV": 0.2, "0 to 1.5 eV": 0.22}, "shares_at_the_fermi_level_percent": {"Ta 5d": 58, "S 3p": 28, "Pd 4d": 7, "the rest": 6}, "states_at_the_fermi_level_per_eV_per_atom_of_its_element": {"Pd 4d": 0.18, "Ta 5d": 0.72, "S 3p": 0.14}}, "ground_state": {"method": "r²SCAN", "program": "our DFT code", "energy_above_hull_meV_per_atom": 3, "magnetic_order": "none"}, "notes_on_the_results": {"notes": ["Part of Ta 5d lies far down, among the s bands, which pull its lower mark down to −10.4 eV, and can pull its centre too, which comes out at −3.80 eV, so neither is given as a value.", "Within 1.5 eV of the Fermi level the density of states, per eV and atom and averaged over about 0.1 eV, is highest (0.93) at the lower end of that range. Within 1.5 eV of the Fermi level it is lowest (0.12) at +1.00 eV.", "The remaining notes are on the crystal's structure and ground state.", "Learned potentials relaxed some other structures of this formula and put them higher, and DFT didn't calculate them, so one may still be lower."]}, "run_times": {"this_property": ["Our DFT code, r²SCAN single point with density of states (16 atoms, 11×11×11 k-mesh, 21×21×21 k-mesh for the density of states): 6.1 min on 16 vCPUs (AMD EPYC)."]}}